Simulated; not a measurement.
{"formula": "Y2Ag2Ge3", "space_group": "Cmcm", "property": "orbital make-up of the electronic states", "method": {"name": "r²SCAN, with Löwdin's projections of the states", "program": "our DFT code", "known_error": "In our tests on 61 crystals, our DFT code and VASP agreed within 0.05 eV on a centre and 1 point on a share nine times in ten, but another choice of orbitals often changes a share by 10 to 60% of itself, and typically moves a centre by 0.1 eV, or by 0.3 for an early metal's d and 0.7 for a metal's p."}, "notes": ["Our DFT code projects the states on free atoms' orbitals, made orthogonal by Löwdin's method, and our own script averages over energy, so counts and shares are approximate.", "A shell's centre is the mean energy of the middle 80% of its filled states, over all its element's atoms, and its marks are the means around their 10% and 90% points. Its count includes its share of the bonds, so a formally empty shell has one too.", "Energies are from the Fermi level, and states are counted down to −12 eV, or −17 for Y 4d, Ge 4s and Ge 4p. A shell may have gaps between its marks, so its centre is a mean and needn't be a level. Weight in a distant band can pull a mark far out, and the centre too.", "Densities of states are of both spins, and are converged to about 5%, except beside narrow peaks and in dips. Those at the Fermi level are averaged over about 0.1 eV, so beside a steep edge they take in its tail.", "The rest of the states lies in shells that aren't named, such as most elements' outer s, or in no orbital, as between the atoms. Most metals' empty p shells aren't projected on, so their neighbours' counts and shares take in part of that weight.", "The d shell of Y is wide enough to take in part of the neighbours' states, so its weight in the filled states and at the Fermi level can be too high."], "values": {"filled_shells": {"Y 4d": {"electrons_per_atom": 2.1, "centre_eV": -2.75, "lower_mark_eV": -8.1, "upper_mark_eV": -0.6}, "Ag 4d": {"electrons_per_atom": 9.7, "centre_eV": -5.81, "lower_mark_eV": -6.7, "upper_mark_eV": -4.4}, "Ge 4s": {"electrons_per_atom": 1.4, "centre_eV": -9.4, "lower_mark_eV": -11.6, "upper_mark_eV": -4.0}, "Ge 4p": {"electrons_per_atom": 3.1, "centre_eV": -3.52, "lower_mark_eV": -7.2, "upper_mark_eV": -1.2}}, "states_at_the_fermi_level_per_eV_per_atom": 0.24, "mean_states_per_eV_per_atom_in_ranges_from_the_fermi_level": {"−1.5 to 0 eV": 0.31, "−0.3 to 0 eV": 0.17, "0 to 0.3 eV": 0.23, "0 to 1.5 eV": 0.42}, "shares_at_the_fermi_level_percent": {"Y 4d": 51, "Ge 4p": 32, "Ag 4d": 5, "Ge 4s": 4, "the rest": 8}, "states_at_the_fermi_level_per_eV_per_atom_of_its_element": {"Y 4d": 0.42, "Ag 4d": 0.045, "Ge 4s": 0.022, "Ge 4p": 0.17}}, "structure": {"cell": {"a": 4.341, "b": 18.527, "c": 7.072}, "sites": [["Y", "4c", 0, 0.0519, 0.25], ["Y", "4c", 0, 0.8478, 0.25], ["Ag", "8f", 0, 0.3089, 0.5522], ["Ge", "4c", 0, 0.2214, 0.25], ["Ge", "8f", 0, 0.4397, 0.0696]], "relaxed_in": "r²SCAN", "starting_structure": "a guess, made by putting other elements into a known structure and scaling its cell"}, "ground_state": {"method": "r²SCAN", "program": "our DFT code", "energy_above_hull_meV_per_atom": 42, "magnetic_order": "none"}, "notes_on_the_results": {"notes": ["Within 1.5 eV of the Fermi level the density of states, per eV and atom and averaged over about 0.1 eV, is highest (0.56) at the upper end of that range. Within 1.5 eV of the Fermi level it is lowest (0.14) at −0.25 eV."]}, "run_times": {"this_property": ["Our DFT code, r²SCAN single point with density of states (14 atoms, 405 k-points, 2,560-point k-mesh for the density of states): 3.4 min on 16 vCPUs (Intel Xeon)."]}}